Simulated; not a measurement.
{"material": "P4₂/mnm IrO₂(110) on Cmcm BaZnOS(010)", "family": "metals on semiconductors and insulators", "design": {"substrate": "BaZnOS", "film": "IrO2", "fit": 1}, "method": "One abrupt interface between two stoichiometric slabs in vacuum, at 0 K, with the film strained to the substrate. Each crystal was relaxed beforehand in r²SCAN+rVV10 in VASP. The learned potential PET-MAD ranked its faces and endings, and with D3 chose the arrangement, and but for a ferromagnet set the film's thinning and inner displacements and each slab's far face, which DFT holds as they are. r²SCAN+rVV10 in our DFT code (PAW, 480 eV, dipole correction) relaxed up to 6 Å on each side of the interface, and the same atoms of each slab alone, for up to three pairs of endings. The values are those of the pair with the highest work of separation less what its two cuts cost in the potential. Band edges are those of the unstrained bulk crystals in HSE06, plus any spin–orbit shift from r²SCAN in VASP, lined up by the atoms' potentials in each slab's middle, and followed to the interface along any field there.", "check_against_measurements": {"summary": "The barriers were compared with published measurements on 249 pairs, whatever face was measured and with a pair's two barriers related by its measured gap, and were 0.45 eV off for electrons and 0.53 for holes (root mean square), with the largest misses on wide gaps. Their differences between two substrates under one metal beat predicting none, though for electrons only narrowly without the gaps of over 5 eV, but those between two metals on one substrate didn't: they were 0.44 eV off against 0.38, though 70% of those measured at 0.2 eV or more had the right sign. The works were compared with those of 62 pairs, mostly from liquid drops on ceramics or glass and then raised by 28% (the median by which the solid metals' calculated surface energies exceed their liquids' measured surface tensions), and were 0.76 J/m² too high on average, most of all on nitrides, SiC and diamond, and their differences were worse than predicting none (1.04 against 0.54 J/m²). The dipole is unchecked. Where two metals' barriers were calculated to differ by 0.65 eV or more, the measured difference was typically a third of that, so a ranking of metals is the calculation's, and may not hold in real contacts. The 25 electron barriers that were calculated at 0.6 eV or less, with 1.5 eV or more for holes, were 0.5 eV too low on average. About a fifth of the library was added after this comparison: most of its magnets, ordered alloys and semimetals, every crystal of over 24 atoms, and those with Pr, Nd or a noble gas. Eleven electron barriers with those metals, seven of them Cr's, were then 0.77 eV off, or 0.43 without Cr on BN, which was 2.2 eV too low. Three more were stopped unfinished.", "properties": {"electron barrier": {"bar": "missed, with an error in a change of substrate of 0.63 eV, against a bar of 0.40 and 1.31 for predicting no change", "least_change_taken_as_resolved": "0.65 eV"}, "hole barrier": {"bar": "missed, with an error in a change of substrate of 0.80 eV, against a bar of 0.40 and 1.71 for predicting no change", "least_change_taken_as_resolved": "0.8 eV"}}, "failed": {"a barrier's change between two metals on one substrate": "an error of 0.44 eV, against a bar of 0.40 and 0.38 for predicting no change", "work of separation": "an error in a change of 1.04 J/m², against a bar of 0.45 and 0.54 for predicting no change"}}, "known_limit": "Against measurements of liquid metals on crystals with a gap, this method's works of separation did worse than predicting no change. They are those of ideal, clean faces, and can be many times the measured ones, above all on diamond, SiC and nitrides. Our DFT code often warns that a k-mesh, which is shifted off Γ, lacks the crystal's symmetry. For 107 bulk crystals with that warning, the HSE06 gaps were within 0.1 eV of VASP's. Its effect on the slabs is untested.", "warnings": ["Nothing tests whether the two crystals would react, or whether this interface could be grown. Other faces, endings or oxygen contents can give very different values."], "substrate": {"formula": "BaZnOS", "space_group": "Cmcm", "lattice_lengths_A": [3.932, 12.838, 6.094], "face": "(010)", "cells_in_the_ending": 1, "outer_planes_before_relaxing": "S, BaZn at 1.2 Å, O₂ at 2.5 Å", "hse06_gap_eV": 3.38, "spin_orbit_coupling_included": true, "bare_ionisation_energy_eV": 6.26, "bare_electron_affinity_eV": 2.88}, "film": {"formula": "IrO2", "space_group": "P4_2/mnm", "lattice_lengths_A": [4.47, 4.47, 3.159], "face": "(110)", "cells_in_the_ending": 1, "outer_planes_before_relaxing": "O, Ir₂O₂ at 1.2 Å, O at 2.4 Å", "bare_work_function_eV": 6.0}, "fit": "5 cells of IrO₂(110) on 4 of BaZnOS(010), with [1-10] along [001], in 95.9 Å² and 216 atoms; the film is strained by −0.4% and −3.6% in the plane and +0.5% along its normal", "values": {"electron_barrier_eV": 1.88, "hole_barrier_eV": 1.5, "work_of_separation_J_per_m2": 1.98, "shortest_distance_across_A": 2.38, "interface_dipole_eV": 1.24}, "standard_errors": {}, "definitions": {"electron_barrier_eV": "The substrate's conduction edge less the Fermi level.", "hole_barrier_eV": "The Fermi level less the substrate's valence edge.", "work_of_separation_J_per_m2": "The energy to part the interface into two relaxed slabs, with the film still strained.", "shortest_distance_across_A": "The shortest distance between an atom of the substrate and one of the film.", "interface_dipole_eV": "How far joining raises the film's levels against the substrate's, from where a common vacuum level puts them."}, "search": ["the learned potential PET-MAD, with D3's dispersion, relaxed 32 placings, and has a work of separation of 1.91 J/m² for this one", "BaZnOS ends, before relaxing and in one cell of its face, in S, BaZn at 1.2 Å, O₂ at 2.5 Å", "IrO₂ ends, before relaxing and in one cell of its face, in O, Ir₂O₂ at 1.2 Å, O at 2.4 Å"], "other_endings": [], "bonding": "shortest distance across 2.38 Å (Ir–S, the film's atom first); contacts within 1.17 times their covalent radii and 0.7 Å of both atoms' shortest: Ir–S 4.2 per nm² at 2.38–2.47 Å, O–Ba 6.3 per nm² at 2.46–2.87 Å", "structure": {"cell_A": [[0.0, 6.094, 0.0], [-15.728, 0.0, 0.0], [0.0, 0.0, 44.8]], "symbols": "S Ba Zn O O Zn Ba S S Ba Zn O O Zn Ba S S Ba Zn O O Zn Ba S S Ba Zn O O Zn Ba S S Ba Zn O O Zn Ba S S Ba Zn O O Zn Ba S S Ba Zn O O Zn Ba S S Ba Zn O O Zn Ba S S Ba Zn O O Zn Ba S S Ba Zn O O Zn Ba S S Ba Zn O O Zn Ba S S Ba Zn O O Zn Ba S O Ir Ir O O O O Ir Ir O O O O Ir Ir O O O O Ir Ir O O O O Ir Ir O O O O Ir Ir O O O O Ir Ir O O O O Ir Ir O O O O Ir Ir O O O O Ir Ir O O O O Ir Ir O O O O Ir Ir O O O O Ir Ir O O O O Ir Ir O O O O Ir Ir O O O O Ir Ir O O O O Ir Ir O O O O Ir Ir O O O O Ir Ir O O O O Ir Ir O O O", "substrate_atoms": 96, "positions_from_the_learned_potential_A": [[-9.83, 1.52, 6.94], [-9.83, 4.57, 8.11], [-11.8, 1.52, 8.11], [-11.8, 3.07, 9.4], [-11.8, 6.06, 9.39], [-7.86, 4.57, 10.69], [-9.83, 1.53, 10.74], [-9.83, 4.57, 11.88], [-11.8, 1.52, 13.34], [-11.8, 4.57, 14.45], [-9.83, 1.52, 14.56], [-9.83, 3.05, 15.82], [-9.83, 0.0, 15.82], [-9.83, 4.57, 17.08], [-7.86, 1.52, 17.19], [-11.8, 4.57, 18.3], [-9.82, 1.52, 19.69], [-9.84, 4.57, 20.79], [-11.8, 1.52, 20.9], [-11.8, 3.05, 22.14], [-11.8, 6.08, 22.13], [-7.99, 4.57, 23.45], [-9.82, 1.52, 23.52], [-9.94, 4.57, 24.67], [-5.9, 1.52, 6.94], [-5.9, 4.57, 8.11], [-7.87, 1.52, 8.11], [-7.87, 3.07, 9.4], [-7.87, 6.06, 9.39], [-3.93, 4.57, 10.69], [-5.89, 1.53, 10.74], [-5.9, 4.57, 11.88], [-7.86, 1.52, 13.34], [-7.86, 4.57, 14.45], [-5.9, 1.52, 14.56], [-5.9, 3.05, 15.82], [-5.9, 0.0, 15.82], [-5.9, 4.57, 17.08], [-3.93, 1.52, 17.19], [-7.86, 4.57, 18.3], [-5.85, 1.52, 19.82], [-5.9, 4.57, 20.94], [-7.85, 1.52, 20.96], [-7.93, 3.07, 22.18], [-7.92, 6.07, 22.18], [-3.93, 4.57, 23.69], [-5.86, 1.52, 23.76], [-6.17, 4.57, 24.74], [-1.97, 1.52, 6.94], [-1.96, 4.57, 8.11], [-3.93, 1.52, 8.11], [-3.94, 3.07, 9.4], [-3.93, 6.06, 9.39], [-0.0, 4.57, 10.69], [-1.96, 1.53, 10.74], [-1.97, 4.57, 11.88], [-3.93, 1.52, 13.34], [-3.93, 4.57, 14.45], [-1.97, 1.52, 14.56], [-1.97, 3.05, 15.82], [-1.97, 0.0, 15.82], [-1.97, 4.57, 17.08], [-0.0, 1.52, 17.19], [-3.93, 4.57, 18.3], [-2.01, 1.52, 19.82], [-1.96, 4.57, 20.94], [-3.93, 1.52, 21.12], [-3.93, 3.08, 22.39], [-3.93, 6.05, 22.39], [-15.6, 4.57, 23.45], [-1.99, 1.52, 23.75], [-1.69, 4.57, 24.75], [-13.76, 1.52, 6.94], [-13.76, 4.57, 8.11], [-0.0, 1.52, 8.11], [-0.0, 3.07, 9.4], [-0.0, 6.06, 9.39], [-11.8, 4.57, 10.69], [-13.76, 1.53, 10.74], [-13.76, 4.57, 11.88], [-15.73, 1.52, 13.34], [-15.73, 4.57, 14.45], [-13.76, 1.52, 14.56], [-13.76, 3.05, 15.82], [-13.76, 0.0, 15.82], [-13.76, 4.57, 17.08], [-11.8, 1.52, 17.19], [-15.73, 4.57, 18.3], [-13.78, 1.52, 19.69], [-13.75, 4.57, 20.79], [-0.01, 1.52, 20.97], [-15.67, 3.07, 22.19], [-15.67, 6.07, 22.18], [-11.8, 4.57, 23.4], [-13.77, 1.52, 23.53], [-13.65, 4.57, 24.67], [-10.22, 4.59, 37.86], [-10.22, 1.54, 36.61], [-11.79, 4.59, 36.7], [-11.79, 0.39, 36.72], [-11.79, 2.69, 36.74], [-10.22, 4.58, 35.44], [-10.22, 1.51, 34.69], [-10.22, 4.57, 33.49], [-11.79, 1.52, 33.49], [-11.79, 3.41, 33.5], [-11.79, 5.73, 33.49], [-10.22, 1.52, 32.26], [-10.22, 4.57, 31.52], [-10.22, 1.52, 30.3], [-11.79, 4.57, 30.28], [-11.79, 0.36, 30.29], [-11.79, 2.68, 30.29], [-10.22, 4.57, 29.04], [-10.21, 1.52, 28.36], [-10.19, 4.57, 27.03], [-11.79, 1.52, 27.14], [-11.79, 3.41, 27.05], [-11.79, 5.72, 27.06], [-10.23, 1.52, 25.93], [-13.37, 4.59, 37.86], [-13.37, 1.54, 36.61], [-14.94, 4.59, 36.7], [-14.94, 0.39, 36.72], [-14.94, 2.69, 36.74], [-13.37, 4.58, 35.44], [-13.37, 1.51, 34.69], [-13.36, 4.57, 33.49], [-14.94, 1.52, 33.49], [-14.94, 3.41, 33.5], [-14.94, 5.73, 33.49], [-13.36, 1.52, 32.26], [-13.36, 4.57, 31.52], [-13.36, 1.52, 30.3], [-14.93, 4.57, 30.28], [-14.93, 0.36, 30.3], [-14.94, 2.68, 30.3], [-13.36, 4.57, 29.04], [-13.38, 1.52, 28.36], [-13.4, 4.57, 27.03], [-14.94, 1.52, 27.12], [-14.98, 3.41, 27.05], [-14.98, 5.73, 27.06], [-13.35, 1.52, 25.93], [-0.78, 4.59, 37.86], [-0.78, 1.54, 36.61], [-2.36, 4.59, 36.7], [-2.36, 0.39, 36.72], [-2.36, 2.69, 36.74], [-0.78, 4.58, 35.44], [-0.78, 1.51, 34.69], [-0.78, 4.57, 33.49], [-2.36, 1.52, 33.49], [-2.36, 3.41, 33.5], [-2.36, 5.73, 33.49], [-0.78, 1.52, 32.26], [-0.78, 4.57, 31.52], [-0.78, 1.52, 30.3], [-2.34, 4.57, 30.3], [-2.35, 0.36, 30.3], [-2.35, 2.68, 30.3], [-0.75, 4.57, 29.06], [-0.78, 1.52, 28.35], [-0.86, 4.57, 27.07], [-2.36, 1.52, 27.13], [-2.39, 3.4, 27.2], [-2.39, 5.74, 27.21], [-0.76, 1.52, 25.9], [-3.93, 4.59, 37.86], [-3.93, 1.54, 36.61], [-5.5, 4.59, 36.7], [-5.5, 0.39, 36.72], [-5.5, 2.69, 36.74], [-3.93, 4.58, 35.44], [-3.93, 1.51, 34.69], [-3.93, 4.57, 33.49], [-5.5, 1.52, 33.49], [-5.5, 3.41, 33.5], [-5.5, 5.73, 33.49], [-3.93, 1.52, 32.26], [-3.93, 4.57, 31.52], [-3.93, 1.52, 30.31], [-5.52, 4.57, 30.3], [-5.5, 0.36, 30.3], [-5.5, 2.68, 30.3], [-3.93, 4.56, 29.13], [-3.93, 1.52, 28.36], [-3.93, 4.57, 27.2], [-5.49, 1.52, 27.13], [-5.47, 3.4, 27.2], [-5.47, 5.74, 27.2], [-3.93, 1.52, 25.84], [-7.07, 4.59, 37.86], [-7.07, 1.54, 36.61], [-8.65, 4.59, 36.7], [-8.65, 0.39, 36.72], [-8.65, 2.69, 36.74], [-7.07, 4.58, 35.44], [-7.07, 1.51, 34.69], [-7.07, 4.57, 33.49], [-8.65, 1.52, 33.49], [-8.65, 3.41, 33.5], [-8.65, 5.73, 33.49], [-7.07, 1.52, 32.26], [-7.07, 4.57, 31.52], [-7.08, 1.52, 30.3], [-8.66, 4.57, 30.28], [-8.65, 0.36, 30.3], [-8.65, 2.68, 30.29], [-7.1, 4.57, 29.06], [-7.07, 1.52, 28.35], [-7.0, 4.57, 27.06], [-8.64, 1.52, 27.12], [-8.61, 3.41, 27.05], [-8.61, 5.73, 27.05], [-7.1, 1.52, 25.9]], "relaxed_positions_A": [[-9.83, 1.52, 6.94], [-9.83, 4.57, 8.11], [-11.8, 1.52, 8.11], [-11.8, 3.07, 9.4], [-11.8, 6.06, 9.39], [-7.86, 4.57, 10.69], [-9.83, 1.53, 10.74], [-9.83, 4.57, 11.88], [-11.8, 1.52, 13.34], [-11.8, 4.57, 14.45], [-9.83, 1.52, 14.56], [-9.83, 3.05, 15.82], [-9.83, 0.0, 15.82], [-9.83, 4.57, 17.08], [-7.86, 1.52, 17.19], [-11.8, 4.57, 18.3], [-9.81, 1.52, 19.7], [-9.83, 4.57, 20.78], [-11.8, 1.52, 20.89], [-11.8, 3.05, 22.14], [-11.8, 6.09, 22.14], [-8.0, 4.57, 23.46], [-9.84, 1.52, 23.51], [-9.95, 4.57, 24.67], [-5.9, 1.52, 6.94], [-5.9, 4.57, 8.11], [-7.87, 1.52, 8.11], [-7.87, 3.07, 9.4], [-7.87, 6.06, 9.39], [-3.93, 4.57, 10.69], [-5.89, 1.53, 10.74], [-5.9, 4.57, 11.88], [-7.86, 1.52, 13.34], [-7.86, 4.57, 14.45], [-5.9, 1.52, 14.56], [-5.9, 3.05, 15.82], [-5.9, 0.0, 15.82], [-5.9, 4.57, 17.08], [-3.93, 1.52, 17.19], [-7.86, 4.57, 18.3], [-5.85, 1.52, 19.84], [-5.9, 4.57, 20.94], [-7.85, 1.52, 20.97], [-7.92, 3.07, 22.2], [-7.92, 6.07, 22.2], [-3.93, 4.57, 23.72], [-5.88, 1.52, 23.74], [-6.16, 4.57, 24.75], [-1.97, 1.52, 6.94], [-1.96, 4.57, 8.11], [-3.93, 1.52, 8.11], [-3.94, 3.07, 9.4], [-3.93, 6.06, 9.39], [-0.0, 4.57, 10.69], [-1.96, 1.53, 10.74], [-1.97, 4.57, 11.88], [-3.93, 1.52, 13.34], [-3.93, 4.57, 14.45], [-1.97, 1.52, 14.56], [-1.97, 3.05, 15.82], [-1.97, 0.0, 15.82], [-1.97, 4.57, 17.08], [0.0, 1.52, 17.19], [-3.93, 4.57, 18.3], [-2.02, 1.52, 19.84], [-1.97, 4.57, 20.94], [-3.93, 1.52, 21.15], [-3.93, 3.09, 22.41], [-3.93, 6.05, 22.41], [-15.59, 4.57, 23.46], [-1.98, 1.52, 23.74], [-1.71, 4.57, 24.75], [-13.76, 1.52, 6.94], [-13.76, 4.57, 8.11], [-0.0, 1.52, 8.11], [-0.0, 3.07, 9.4], [-0.0, 6.06, 9.39], [-11.8, 4.57, 10.69], [-13.76, 1.53, 10.74], [-13.76, 4.57, 11.88], [-15.73, 1.52, 13.34], [-15.73, 4.57, 14.45], [-13.76, 1.52, 14.56], [-13.76, 3.05, 15.82], [-13.76, 0.0, 15.82], [-13.76, 4.57, 17.08], [-11.8, 1.52, 17.19], [-15.73, 4.57, 18.3], [-13.78, 1.52, 19.7], [-13.76, 4.57, 20.78], [-0.01, 1.52, 20.98], [-15.67, 3.07, 22.2], [-15.67, 6.07, 22.2], [-11.79, 4.57, 23.39], [-13.75, 1.52, 23.51], [-13.64, 4.57, 24.67], [-10.22, 4.59, 37.87], [-10.22, 1.54, 36.62], [-11.79, 4.59, 36.71], [-11.79, 0.39, 36.73], [-11.79, 2.69, 36.75], [-10.22, 4.58, 35.45], [-10.22, 1.51, 34.7], [-10.22, 4.57, 33.5], [-11.79, 1.52, 33.5], [-11.79, 3.41, 33.51], [-11.79, 5.73, 33.5], [-10.22, 1.52, 32.27], [-10.22, 4.57, 31.53], [-10.22, 1.52, 30.31], [-11.79, 4.57, 30.29], [-11.79, 0.36, 30.3], [-11.79, 2.68, 30.3], [-10.23, 4.57, 29.06], [-10.22, 1.52, 28.36], [-10.19, 4.57, 27.04], [-11.79, 1.52, 27.14], [-11.79, 3.41, 27.07], [-11.79, 5.73, 27.07], [-10.22, 1.52, 25.94], [-13.37, 4.59, 37.87], [-13.37, 1.54, 36.62], [-14.94, 4.59, 36.71], [-14.94, 0.39, 36.73], [-14.94, 2.69, 36.75], [-13.37, 4.58, 35.45], [-13.37, 1.51, 34.7], [-13.37, 4.57, 33.5], [-14.94, 1.52, 33.5], [-14.94, 3.41, 33.51], [-14.94, 5.73, 33.5], [-13.37, 1.52, 32.27], [-13.37, 4.57, 31.53], [-13.36, 1.52, 30.31], [-14.93, 4.57, 30.29], [-14.94, 0.36, 30.31], [-14.94, 2.68, 30.31], [-13.36, 4.57, 29.06], [-13.37, 1.52, 28.36], [-13.4, 4.57, 27.04], [-14.94, 1.52, 27.14], [-14.98, 3.41, 27.08], [-14.98, 5.73, 27.08], [-13.36, 1.52, 25.94], [-0.78, 4.59, 37.87], [-0.78, 1.54, 36.62], [-2.36, 4.59, 36.71], [-2.36, 0.39, 36.73], [-2.36, 2.69, 36.75], [-0.78, 4.58, 35.45], [-0.78, 1.51, 34.7], [-0.78, 4.57, 33.5], [-2.36, 1.52, 33.5], [-2.36, 3.41, 33.51], [-2.36, 5.73, 33.5], [-0.78, 1.52, 32.27], [-0.78, 4.57, 31.53], [-0.78, 1.52, 30.31], [-2.34, 4.57, 30.31], [-2.35, 0.37, 30.31], [-2.35, 2.68, 30.31], [-0.76, 4.57, 29.07], [-0.79, 1.52, 28.35], [-0.85, 4.57, 27.07], [-2.36, 1.52, 27.13], [-2.39, 3.4, 27.2], [-2.39, 5.74, 27.2], [-0.76, 1.52, 25.91], [-3.93, 4.59, 37.87], [-3.93, 1.54, 36.62], [-5.5, 4.59, 36.71], [-5.5, 0.39, 36.73], [-5.5, 2.69, 36.75], [-3.93, 4.58, 35.45], [-3.93, 1.51, 34.7], [-3.93, 4.57, 33.5], [-5.5, 1.52, 33.5], [-5.5, 3.41, 33.51], [-5.5, 5.73, 33.5], [-3.93, 1.52, 32.27], [-3.93, 4.57, 31.53], [-3.93, 1.52, 30.31], [-5.52, 4.57, 30.31], [-5.5, 0.37, 30.31], [-5.5, 2.68, 30.31], [-3.93, 4.57, 29.13], [-3.93, 1.52, 28.36], [-3.93, 4.57, 27.23], [-5.5, 1.52, 27.13], [-5.47, 3.4, 27.2], [-5.47, 5.74, 27.2], [-3.93, 1.52, 25.85], [-7.08, 4.59, 37.87], [-7.08, 1.54, 36.62], [-8.65, 4.59, 36.71], [-8.65, 0.39, 36.73], [-8.65, 2.69, 36.75], [-7.08, 4.58, 35.45], [-7.07, 1.51, 34.7], [-7.07, 4.57, 33.5], [-8.65, 1.52, 33.5], [-8.65, 3.41, 33.51], [-8.65, 5.73, 33.5], [-7.07, 1.52, 32.27], [-7.07, 4.57, 31.53], [-7.08, 1.52, 30.31], [-8.66, 4.57, 30.29], [-8.65, 0.36, 30.31], [-8.65, 2.68, 30.31], [-7.1, 4.57, 29.07], [-7.07, 1.52, 28.36], [-7.01, 4.57, 27.07], [-8.64, 1.52, 27.14], [-8.61, 3.41, 27.08], [-8.61, 5.73, 27.08], [-7.1, 1.52, 25.91]], "largest_force_eV_per_A": 0.057}, "run_times": ["structure search with the learned potential PET-MAD and D3 (216 atoms): 383 s on 16 vCPUs (AMD EPYC).", "r²SCAN+rVV10 potentials and edges of a bulk crystal in our DFT code (8 atoms): 7 s on 16 vCPUs (Intel Xeon).", "HSE06 band edges of a bulk crystal in our DFT code (8 atoms): 10 s on 16 vCPUs (AMD EPYC).", "r²SCAN+rVV10 relaxation of a slab in our DFT code, 3 runs (96 to 216 atoms): 128 to 857 s each on 16 vCPUs (AMD EPYC).", "r²SCAN+rVV10 single point of a slab in our DFT code (216 atoms): 381 s on 60 vCPUs (AMD EPYC).", "r²SCAN+rVV10 single point of a slab in our DFT code, 2 runs (96 to 120 atoms): 77 to 103 s each on 16 vCPUs (AMD EPYC)."]}